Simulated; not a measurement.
{"material": "I4/mmm TiAl₃(101) on F-43m InSb(110)", "family": "metals on semiconductors and insulators", "design": {"substrate": "InSb", "film": "TiAl3", "fit": 1}, "method": "One abrupt interface between two stoichiometric slabs in vacuum, at 0 K, with the film strained to the substrate. Indices are on the axes of each space group's standard setting. Each crystal was relaxed beforehand in r²SCAN+rVV10 in VASP. The learned potential PET-MAD ranked its faces and endings, and with D3 chose the arrangement, and but for magnetic metals and some other magnets set the film's thinning and inner displacements and each slab's far face, which DFT holds as they are. r²SCAN+rVV10 in our DFT code (PAW, 480 eV, dipole correction) relaxed up to 6 Å on each side of the interface, and the same atoms of each slab alone, for up to three pairs of endings. The values are those of the pair with the highest work of separation less the cost of its two cuts, which is the potential's less what the bare slabs gain in DFT. Band edges are those of the unstrained bulk crystals in HSE06, plus any spin–orbit shift from r²SCAN in VASP, lined up by the atoms' potentials in each slab's middle, and followed to the interface along any field there.", "check_against_measurements": {"summary": "The barriers were compared with published measurements on 249 pairs, whatever face was measured and with a pair's two barriers related by its measured gap, and were 0.45 eV off for electrons and 0.53 for holes (root mean square), with the largest misses on wide gaps. Their differences between two substrates under one metal beat predicting none, though for electrons only narrowly without the gaps of over 5 eV, but those between two metals on one substrate didn't: they were 0.44 eV off against 0.38, though 70% of those measured at 0.2 eV or more had the right sign. The works were compared with those of 62 pairs, mostly from liquid drops on ceramics or glass and then raised by 28% (the median by which the solid metals' calculated surface energies exceed their liquids' measured surface tensions), and were 0.76 J/m² too high on average, most of all on nitrides, SiC and diamond, and their differences were worse than predicting none (1.04 against 0.54 J/m²). The dipole is unchecked. Where two metals' barriers were calculated to differ by 0.65 eV or more, the measured difference was typically a third of that, so a ranking of metals is the calculation's, and may not hold in real contacts. The 25 electron barriers that were calculated at 0.6 eV or less, with 1.5 eV or more for holes, were 0.5 eV too low on average. About a fifth of the library was added after this comparison: most of its magnets, ordered alloys and semimetals, every crystal of over 24 atoms, and those with Pr, Nd or a noble gas. Eleven electron barriers with those metals, seven of them Cr's, were then 0.77 eV off, or 0.43 without Cr on BN, which was 2.2 eV too low. Three more were stopped unfinished.", "properties": {"electron barrier": {"bar": "missed, with an error in a change of substrate of 0.63 eV, against a bar of 0.40 and 1.31 for predicting no change", "least_change_taken_as_resolved": "0.65 eV"}, "hole barrier": {"bar": "missed, with an error in a change of substrate of 0.80 eV, against a bar of 0.40 and 1.71 for predicting no change", "least_change_taken_as_resolved": "0.8 eV"}}, "failed": {"a barrier's change between two metals on one substrate": "an error of 0.44 eV, against a bar of 0.40 and 0.38 for predicting no change", "work of separation": "an error in a change of 1.04 J/m², against a bar of 0.45 and 0.54 for predicting no change"}}, "known_limit": "Against measurements of liquid metals on crystals with a gap, this method's works of separation did worse than predicting no change. They are those of ideal, clean faces, and can be many times the measured ones, above all on diamond, SiC and nitrides. Our DFT code often warns that a k-mesh, which is shifted off Γ, lacks the crystal's symmetry. For 107 bulk crystals with that warning, the HSE06 gaps were within 0.1 eV of VASP's. Its effect on the slabs is untested.", "warnings": ["Nothing tests how far the two crystals would react in time, or whether this interface could be grown. Other faces, endings or oxygen contents can give very different values."], "caution": "Some of these results are doubtful; see the notes after them.", "substrate": {"formula": "InSb", "space_group": "F-43m", "lattice_lengths_A": [6.528, 6.528, 6.528], "face": "(110)", "cells_in_the_ending": 1, "outer_planes_before_relaxing": "InSb, InSb at 2.3 Å", "on_the_relaxed_bare_face": "each element's outermost atom lies at a depth of 0.0 Å for Sb and 0.8 Å for In", "hse06_gap_eV": 0.09, "r2scan_rvv10_gap_without_spin_orbit_coupling_eV": 0.09, "spin_orbit_coupling_included": true, "bare_ionisation_energy_eV": 4.59, "bare_electron_affinity_eV": 4.5}, "film": {"formula": "TiAl3", "space_group": "I4/mmm", "lattice_lengths_A": [3.816, 3.816, 8.548], "face": "(101)", "cells_in_the_ending": 1, "outer_planes_before_relaxing": "Al, Ti at 0.9 Å, Al at 1.7 Å, Al at 2.6 Å", "on_the_relaxed_bare_face": "each element's outermost atom lies at a depth of 0.0 Å for Al and 0.8 Å for Ti", "note": "The lattice lengths are the unstrained crystal's, and the bare levels the strained film's.", "bare_work_function_eV": 4.48}, "fit": "7 cells of TiAl₃(101) on 4 of InSb(110), with [10-1] along [1-10], in 120.5 Å² and 192 atoms; the film is strained by −1.4% and −2.2% in the plane and +1.1% along its normal", "values": {"electron_barrier_eV": -0.26, "hole_barrier_eV": 0.35, "work_of_separation_J_per_m2": 1.7, "shortest_distance_across_A": 2.66, "interface_dipole_eV": 0.24}, "standard_errors": {"electron_barrier_eV": 0.26, "hole_barrier_eV": 0.26, "interface_dipole_eV": 0.26}, "definitions": {"electron_barrier_eV": "The substrate's conduction edge less the Fermi level.", "hole_barrier_eV": "The Fermi level less the substrate's valence edge.", "work_of_separation_J_per_m2": "The energy to part the interface into two relaxed slabs, with the film still strained.", "shortest_distance_across_A": "The shortest distance between an atom of the substrate and one of the film.", "interface_dipole_eV": "How far joining raises the film's levels against the substrate's, from where a common vacuum level puts them.", "standard_errors": "Rough allowances for tied endings, a field in a slab, charge in r²SCAN's bands or a semimetal's gap on the k-mesh. They aren't statistical, and leave out the method's own error."}, "search": ["the learned potential PET-MAD, with D3's dispersion, relaxed 32 placings of 2 pairs of endings, and has a work of separation of 1.70 J/m² for this one", "InSb ends, before relaxing and in one cell of its face, in InSb, InSb at 2.3 Å", "TiAl₃ ends, before relaxing and in one cell of its face, in Al, Ti at 0.9 Å, Al at 1.7 Å, Al at 2.6 Å"], "other_endings": ["in the same DFT with TiAl₃ ending in Al, Al at 0.9 Å, Ti at 1.7 Å, Al at 2.6 Å, which ranks 0.75 J/m² behind: electron barrier −0.19 eV, hole barrier 0.28 eV, dipole −0.33 eV and work of separation 0.95 J/m², with a bare work function of 3.98 eV for TiAl₃ and Al–Sb nearest across (its joined cell's furthest atom, of In, moved 1.49 Å; less sure, for charge in r²SCAN's own bands, a negative barrier and a rearranged joined cell)"], "bonding": "shortest distance across 2.66 Å (Ti–In, the film's atom first); contacts within 1.17 times their covalent radii and 0.7 Å of both atoms' shortest: Ti–In 5.8 per nm² at 2.66–3.08 Å, Al–Sb 5.0 per nm² at 2.71–3.00 Å, Al–In 7.5 per nm² at 2.79–3.05 Å, Ti–Sb 5.0 per nm² at 2.80–3.18 Å", "structure": {"cell_A": [[-9.231, 0.0, 0.0], [-4.616, -13.055, 0.0], [0.0, 0.0, 50.4]], "symbols": "In Sb In Sb In Sb In Sb In Sb In Sb In Sb In Sb In Sb In Sb In Sb In Sb In Sb In Sb In Sb In Sb In Sb In Sb In Sb In Sb In Sb In Sb In Sb In Sb In Sb In Sb In Sb In Sb In Sb In Sb In Sb In Sb In Sb In Sb In Sb In Sb In Sb In Sb In Sb In Sb Al Al Ti Al Al Al Ti Al Al Al Ti Al Al Al Ti Al Al Al Ti Al Al Al Ti Al Al Al Ti Al Al Al Ti Al Al Al Ti Al Al Al Ti Al Al Al Ti Al Al Al Ti Al Al Al Ti Al Al Al Ti Al Al Al Ti Al Al Al Ti Al Al Al Ti Al Al Al Ti Al Al Al Ti Al Al Al Ti Al Al Al Ti Al Al Al Ti Al Al Al Ti Al Al Al Ti Al Al Al Ti Al Al Al Ti Al Al Al Ti Al Al Al Ti Al", "substrate_atoms": 80, "positions_from_the_learned_potential_A": [[-6.93, -2.79, 8.17], [-9.23, -1.43, 7.35], [-9.22, -6.58, 9.85], [-6.92, -4.94, 9.95], [-6.92, -3.26, 12.22], [-9.23, -1.63, 12.22], [-9.23, -6.53, 14.53], [-6.92, -4.9, 14.53], [-6.92, -3.26, 16.84], [-9.23, -1.63, 16.84], [-9.23, -6.53, 19.14], [-6.92, -4.9, 19.14], [-6.92, -3.26, 21.45], [-9.23, -1.63, 21.45], [-9.23, -6.53, 23.76], [-6.92, -4.9, 23.76], [-7.13, -3.43, 26.16], [-9.19, -1.47, 26.1], [-8.61, -7.88, 28.81], [-8.13, -4.29, 28.73], [-2.31, -2.79, 8.17], [-4.62, -1.43, 7.35], [-4.61, -6.58, 9.85], [-2.3, -4.94, 9.95], [-2.31, -3.26, 12.22], [-4.62, -1.63, 12.22], [-4.62, -6.53, 14.53], [-2.31, -4.9, 14.53], [-2.31, -3.26, 16.84], [-4.62, -1.63, 16.84], [-4.62, -6.53, 19.14], [-2.31, -4.9, 19.14], [-2.31, -3.26, 21.45], [-4.62, -1.63, 21.45], [-4.62, -6.53, 23.76], [-2.31, -4.9, 23.76], [-2.27, -3.03, 25.77], [-4.77, -1.8, 25.96], [-4.19, -6.37, 28.76], [-1.95, -4.45, 28.2], [-6.93, -9.32, 8.17], [-9.23, -7.96, 7.35], [-4.61, -0.06, 9.85], [-6.92, -11.47, 9.95], [-6.92, -9.79, 12.22], [-9.23, -8.16, 12.22], [-4.62, 0.0, 14.53], [-6.92, -11.42, 14.53], [-6.92, -9.79, 16.84], [-9.23, -8.16, 16.84], [-4.62, 0.0, 19.14], [-6.92, -11.42, 19.14], [-6.92, -9.79, 21.45], [-9.23, -8.16, 21.45], [-4.62, 0.0, 23.76], [-6.92, -11.42, 23.76], [-6.97, -9.86, 26.12], [-9.26, -8.18, 26.07], [-3.69, -1.3, 28.43], [-8.03, -11.28, 28.57], [-11.54, -9.32, 8.17], [-4.62, -7.96, 7.35], [-9.22, -0.06, 9.85], [-11.53, -11.47, 9.95], [-11.54, -9.79, 12.22], [-4.62, -8.16, 12.22], [0.0, 0.0, 14.53], [-11.54, -11.42, 14.53], [-11.54, -9.79, 16.84], [-4.62, -8.16, 16.84], [0.0, 0.0, 19.14], [-11.54, -11.42, 19.14], [-11.54, -9.79, 21.45], [-4.62, -8.16, 21.45], [0.0, 0.0, 23.76], [-11.54, -11.42, 23.76], [-11.65, -9.7, 26.01], [-4.7, -8.0, 26.27], [-8.8, -0.49, 28.78], [-11.18, -11.53, 28.17], [-11.29, -11.71, 43.05], [-9.58, -9.84, 42.3], [-7.76, -11.71, 41.43], [-10.45, -11.71, 40.52], [-8.53, -9.84, 39.66], [-11.23, -9.84, 38.78], [-9.32, -11.71, 37.91], [-12.01, -11.71, 37.03], [-10.08, -9.84, 36.15], [-8.17, -11.72, 35.29], [-10.87, -11.72, 34.41], [-8.94, -9.86, 33.56], [-11.63, -9.87, 32.67], [-9.72, -11.69, 31.77], [-3.16, -0.4, 30.89], [-10.51, -9.75, 30.1], [-6.68, -9.84, 43.05], [-4.97, -7.98, 42.3], [-12.37, -9.85, 41.43], [-5.84, -9.84, 40.52], [-3.91, -7.98, 39.66], [-6.62, -7.98, 38.78], [-4.7, -9.84, 37.91], [-7.4, -9.85, 37.03], [-5.46, -7.98, 36.15], [-3.55, -9.85, 35.29], [-6.25, -9.84, 34.42], [-4.33, -7.97, 33.56], [-7.02, -7.97, 32.69], [-5.07, -9.83, 31.81], [-12.38, -11.69, 30.83], [-5.91, -8.06, 30.13], [-11.29, -7.98, 43.05], [-9.58, -6.11, 42.3], [-7.76, -7.98, 41.43], [-10.45, -7.98, 40.52], [-8.53, -6.11, 39.66], [-11.23, -6.11, 38.78], [-9.32, -7.98, 37.91], [-12.01, -7.98, 37.03], [-10.08, -6.11, 36.15], [-8.18, -7.97, 35.28], [-10.88, -7.98, 34.41], [-8.95, -6.09, 33.54], [-2.41, -6.1, 32.69], [-9.7, -7.99, 31.86], [-7.79, -9.82, 30.94], [-10.51, -6.26, 30.12], [-6.68, -6.11, 43.05], [-4.97, -4.25, 42.3], [-3.14, -6.12, 41.43], [-5.84, -6.11, 40.52], [-3.91, -4.25, 39.66], [-6.62, -4.25, 38.78], [-4.7, -6.11, 37.91], [-7.4, -6.12, 37.03], [-5.46, -4.25, 36.15], [-3.55, -6.1, 35.29], [-6.26, -6.1, 34.43], [-4.34, -4.24, 33.52], [-7.01, -4.24, 32.63], [-5.11, -6.13, 31.8], [-3.2, -7.98, 31.0], [-5.78, -4.25, 30.06], [-2.06, -4.25, 43.05], [-9.58, -2.38, 42.3], [-7.76, -4.25, 41.43], [-10.45, -4.25, 40.52], [-8.53, -2.38, 39.66], [-2.0, -2.38, 38.78], [-9.32, -4.25, 37.91], [-2.78, -4.25, 37.03], [-0.85, -2.38, 36.15], [-8.17, -4.24, 35.28], [-1.64, -4.23, 34.41], [-8.95, -2.39, 33.5], [-2.42, -2.4, 32.59], [-9.72, -4.26, 31.74], [-7.79, -6.12, 30.89], [-1.34, -2.38, 30.02], [-6.68, -2.38, 43.05], [-4.97, -0.52, 42.3], [-3.14, -2.39, 41.43], [-5.84, -2.38, 40.52], [-3.91, -0.52, 39.66], [-6.62, -0.52, 38.78], [-4.7, -2.38, 37.91], [-7.4, -2.39, 37.03], [-5.46, -0.52, 36.15], [-3.56, -2.38, 35.27], [-6.25, -2.38, 34.4], [-4.33, -0.51, 33.51], [-7.02, -0.53, 32.62], [-5.06, -2.38, 31.72], [-3.17, -4.33, 30.81], [-5.9, -0.55, 30.07], [-2.06, -0.52, 43.05], [-4.97, -11.71, 42.3], [-7.76, -0.52, 41.43], [-1.22, -0.52, 40.52], [-13.15, -11.71, 39.66], [-6.62, -11.71, 38.78], [-9.32, -0.52, 37.91], [-2.78, -0.52, 37.03], [-5.46, -11.71, 36.15], [-8.17, -0.53, 35.27], [-1.64, -0.53, 34.4], [-4.33, -11.73, 33.54], [-7.0, -11.68, 32.68], [-0.49, -0.52, 31.76], [-7.81, -2.39, 30.84], [-5.8, -11.6, 30.12]], "relaxed_positions_A": [[-6.93, -2.79, 8.17], [-9.23, -1.43, 7.35], [-9.22, -6.58, 9.85], [-6.92, -4.94, 9.95], [-6.92, -3.26, 12.22], [-9.23, -1.63, 12.22], [-9.23, -6.53, 14.53], [-6.92, -4.9, 14.53], [-6.92, -3.26, 16.84], [-9.23, -1.63, 16.84], [-9.23, -6.53, 19.14], [-6.92, -4.9, 19.14], [-6.92, -3.26, 21.45], [-9.23, -1.63, 21.45], [-9.23, -6.53, 23.76], [-6.92, -4.9, 23.76], [-7.16, -3.42, 26.15], [-9.22, -1.45, 26.11], [-8.56, -7.84, 28.83], [-8.09, -4.32, 28.71], [-2.31, -2.79, 8.17], [-4.62, -1.43, 7.35], [-4.61, -6.58, 9.85], [-2.3, -4.94, 9.95], [-2.31, -3.26, 12.22], [-4.62, -1.63, 12.22], [-4.62, -6.53, 14.53], [-2.31, -4.9, 14.53], [-2.31, -3.26, 16.84], [-4.62, -1.63, 16.84], [-4.62, -6.53, 19.14], [-2.31, -4.9, 19.14], [-2.31, -3.26, 21.45], [-4.62, -1.63, 21.45], [-4.62, -6.53, 23.76], [-2.31, -4.9, 23.76], [-2.31, -3.02, 25.77], [-4.82, -1.77, 25.96], [-4.1, -6.43, 28.74], [-1.89, -4.43, 28.18], [-6.93, -9.32, 8.17], [-9.23, -7.96, 7.35], [-4.61, -0.06, 9.85], [-6.92, -11.47, 9.95], [-6.92, -9.79, 12.22], [-9.23, -8.16, 12.22], [-4.62, 0.0, 14.53], [-6.92, -11.42, 14.53], [-6.92, -9.79, 16.84], [-9.23, -8.16, 16.84], [-4.62, 0.0, 19.14], [-6.92, -11.42, 19.14], [-6.92, -9.79, 21.45], [-9.23, -8.16, 21.45], [-4.62, 0.0, 23.76], [-6.92, -11.42, 23.76], [-6.99, -9.86, 26.14], [-9.25, -8.14, 26.1], [-3.71, -1.34, 28.46], [-8.05, -11.31, 28.55], [-11.54, -9.32, 8.17], [-4.62, -7.96, 7.35], [-9.22, -0.06, 9.85], [-11.53, -11.47, 9.95], [-11.54, -9.79, 12.22], [-4.62, -8.16, 12.22], [0.0, 0.0, 14.53], [-11.54, -11.42, 14.53], [-11.54, -9.79, 16.84], [-4.62, -8.16, 16.84], [0.0, 0.0, 19.14], [-11.54, -11.42, 19.14], [-11.54, -9.79, 21.45], [-4.62, -8.16, 21.45], [0.0, 0.0, 23.76], [-11.54, -11.42, 23.76], [-11.65, -9.66, 26.0], [-4.71, -7.99, 26.25], [-8.74, -0.55, 28.8], [-11.23, -11.48, 28.16], [-11.29, -11.72, 43.11], [-9.58, -9.86, 42.36], [-7.76, -11.73, 41.49], [-10.45, -11.73, 40.58], [-8.53, -9.86, 39.71], [-11.23, -9.86, 38.84], [-9.32, -11.73, 37.97], [-12.01, -11.73, 37.09], [-10.08, -9.86, 36.21], [-8.17, -11.74, 35.34], [-10.87, -11.74, 34.45], [-8.95, -9.88, 33.59], [-11.65, -9.89, 32.68], [-9.72, -11.7, 31.79], [-3.16, -0.4, 30.89], [-10.46, -9.73, 30.1], [-6.67, -9.86, 43.11], [-4.97, -7.99, 42.36], [-12.37, -9.86, 41.49], [-5.83, -9.86, 40.58], [-3.91, -8.0, 39.71], [-6.62, -8.0, 38.84], [-4.7, -9.86, 37.97], [-7.4, -9.86, 37.09], [-5.46, -8.0, 36.21], [-3.55, -9.87, 35.33], [-6.25, -9.86, 34.46], [-4.33, -7.99, 33.59], [-7.04, -7.99, 32.71], [-5.08, -9.85, 31.86], [-12.37, -11.72, 30.8], [-5.87, -8.06, 30.15], [-11.29, -7.99, 43.11], [-9.58, -6.13, 42.36], [-7.76, -8.0, 41.49], [-10.45, -8.0, 40.58], [-8.53, -6.13, 39.71], [-11.23, -6.13, 38.84], [-9.32, -8.0, 37.97], [-12.01, -8.0, 37.09], [-10.08, -6.13, 36.21], [-8.17, -7.99, 35.33], [-10.88, -8.0, 34.44], [-8.95, -6.1, 33.58], [-2.43, -6.11, 32.68], [-9.7, -8.0, 31.9], [-7.78, -9.85, 30.93], [-10.54, -6.32, 30.11], [-6.67, -6.13, 43.11], [-4.97, -4.26, 42.36], [-3.14, -6.13, 41.49], [-5.83, -6.13, 40.58], [-3.91, -4.27, 39.71], [-6.62, -4.27, 38.84], [-4.7, -6.13, 37.97], [-7.4, -6.13, 37.09], [-5.46, -4.27, 36.21], [-3.55, -6.12, 35.33], [-6.26, -6.12, 34.46], [-4.33, -4.26, 33.56], [-7.03, -4.26, 32.68], [-5.12, -6.14, 31.84], [-3.2, -8.02, 30.98], [-5.78, -4.28, 30.11], [-2.06, -4.26, 43.11], [-9.58, -2.4, 42.36], [-7.76, -4.27, 41.49], [-10.45, -4.27, 40.58], [-8.53, -2.4, 39.71], [-2.0, -2.4, 38.84], [-9.32, -4.27, 37.97], [-2.78, -4.27, 37.09], [-0.85, -2.4, 36.21], [-8.17, -4.26, 35.33], [-1.64, -4.25, 34.44], [-8.96, -2.41, 33.54], [-2.44, -2.41, 32.62], [-9.73, -4.28, 31.76], [-7.78, -6.13, 30.91], [-1.34, -2.36, 30.05], [-6.67, -2.4, 43.11], [-4.97, -0.53, 42.36], [-3.14, -2.4, 41.49], [-5.83, -2.4, 40.58], [-3.91, -0.54, 39.71], [-6.62, -0.54, 38.84], [-4.7, -2.4, 37.97], [-7.4, -2.4, 37.09], [-5.46, -0.54, 36.21], [-3.55, -2.4, 35.32], [-6.25, -2.4, 34.44], [-4.34, -0.53, 33.54], [-7.05, -0.54, 32.66], [-5.09, -2.42, 31.79], [-3.16, -4.31, 30.77], [-5.88, -0.6, 30.09], [-2.06, -0.53, 43.11], [-4.97, -11.72, 42.36], [-7.76, -0.54, 41.49], [-1.22, -0.54, 40.58], [-13.15, -11.73, 39.71], [-6.62, -11.73, 38.84], [-9.32, -0.54, 37.97], [-2.78, -0.54, 37.09], [-5.46, -11.73, 36.21], [-8.16, -0.55, 35.32], [-1.64, -0.54, 34.43], [-4.33, -11.74, 33.58], [-7.02, -11.7, 32.71], [-0.5, -0.53, 31.8], [-7.8, -2.42, 30.86], [-5.77, -11.64, 30.12]], "largest_force_eV_per_A": 0.02}, "notes_on_the_results": {"warnings": ["r²SCAN inverts InSb's bands, at least with spin–orbit coupling, so its shifts are those of its p and s levels at Γ, which were told apart once beforehand. Its edges are less sure for that.", "The Fermi level has reached r²SCAN's own conduction band, whose carriers hold it back, so the barriers are less sure. The edges are read just behind the relaxed atoms.", "A negative barrier's size isn't reliable, since the edges were corrected after the charge had settled, and the k-mesh misses the band's extremum. It means that there is little or no barrier, and that the other is about the gap.", "The joined cell has rearranged, moving an atom of In in InSb by 1.6 Å, and another search could end elsewhere."]}, "run_times": ["structure search with the learned potential PET-MAD and D3 (192 atoms): 229 s on 16 vCPUs (AMD EPYC).", "r²SCAN+rVV10 potentials and edges of a bulk crystal in our DFT code (2 atoms): 5 s on 16 vCPUs (AMD EPYC).", "HSE06 band edges of a bulk crystal in our DFT code (2 atoms): 6 s on 16 vCPUs (AMD EPYC).", "r²SCAN+rVV10 relaxation of a slab in our DFT code, 5 runs (80 to 192 atoms): 118 to 500 s each on 16 vCPUs (AMD EPYC, Intel Xeon).", "r²SCAN+rVV10 single point of a slab in our DFT code, 2 runs (192 atoms): 279 to 335 s each on 60 vCPUs (Intel Xeon).", "r²SCAN+rVV10 single point of a slab in our DFT code, 3 runs (80 to 112 atoms): 106 to 176 s each on 16 vCPUs (Intel Xeon)."]}